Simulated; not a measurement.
{"property": "nucleation of a metal on a surface: a small cluster, flat against heaped", "metal": "Cu", "atoms": 6, "substrate": "Si₀.₅Ge₀.₅(100)-(2×1), with one H on each dimer atom", "series": ["Cu clusters on Si₀.₅Ge₀.₅(100)-(2×1), with one H on each dimer atom, by the number of atoms", "Clusters of 6 atoms on Si₀.₅Ge₀.₅(100)-(2×1), with one H on each dimer atom, by the metal", "Clusters of 6 Cu atoms, by the substrate"], "slab": "The slab was cut from the bulk crystal, with 7 atomic layers and an H-capped back. The lowest 2 layers and their H are held. Its cell has 80 atoms. The alloy is one random arrangement, with each layer half Ge and every dimer Si–Ge, whereas Ge gathers at a real face.", "method": "Plane-wave PAW DFT, with a dipole correction, a 2×2 k-mesh shifted off Γ and 0.03 eV of Gaussian smearing, from which the energies are extrapolated to none. r²SCAN+rVV10 (cutoff 510 eV) chose the structures. PBEsol (510 eV) and rev-vdW-DF2 (510 eV) relaxed those again wherever they give a value, with no wider search. All are on r²SCAN+rVV10's lattice. HSE06+D3(BJ) (510 eV) gives single points on r²SCAN+rVV10's structures. In the DFT code each final energy had a search for lower electronic states with collinear spins, which doesn't try every magnetic order. There is no spin–orbit, zero-point or thermal term, and no vibrations were calculated. The free atom is in each method's lowest state, which needn't be the real atom's.", "search": "The learned potentials PET-MAD-S v1.6.0 and PET-OMat-S v1.0.0 (with D3) and a third one relaxed 598 random, grown and altered starts, some of them as deep as the lone adatom, and any that split or came within 4.3 Å of its periodic image was dropped. r²SCAN+rVV10 at 450 eV on a 1×1 k-mesh shifted off Γ began to relax 39 of their low structures, and went on with 11, of which 6 had the full settings. A potential also chose some of the relaxations' steps, but every structure here ends on DFT's own forces (at most 0.06 eV/Å, or 0.08 in the other relaxed methods).", "definitions": "A cluster is heaped if an atom sits on top of others, or stands over 1.2 Å above one and clearly further from the slab, so an upright one counts. Any other is called flat, and can be tilted, puckered or even three-dimensional. Either may be a saddle. One under which a bond of the slab has parted counts apart, as reacted. Reactions, alloying and defects weren't searched for. But for their difference, the energies are of the lower of flat and heaped, and a positive binding is a gain.", "known_errors": "This method missed our own marks against measurements. In r²SCAN+rVV10, dimers' binding on metals had a median error of 47% (0.09 eV; always guessing the measured median gives 34%), too strong in 6 of 14, with the right sign in 10 of 11 changes over 0.1 eV. Lone atoms' binding, nearly all on metals, had a median error of 26% (0.53 eV; always guessing the measured median gives 15%), too strong in 21 of 26, with the right sign in 48 of 62 changes over 0.1 eV. Whether the flat cluster of six is the lower gave the observed wetting in 50 of 59 pairs, and wrongly said 'wets' in 9 and 'does not wet' in 0, while guessing that metals alone are wetted gets 50. No nitride, silica or passivated face was among these. A search of twice the effort from another seed, on 25 random pairs of this sort, ended over 0.1 eV lower for 8 of 129 structures and as much higher for 1 (by at most 1.2 eV, or 11% of that one's binding against free atoms). It found 6 forms that the first hadn't, and missed 3. With a denser mesh (and a metal one layer thicker) or a wider sheet, the binding per atom of 12 clusters of four against free atoms moved by at most 0.09 eV (2%). Heaped less flat moved by at most 0.11 eV (10% of its mean size), but for one case whose new search missed the lowest heap, by 2.0 eV.", "doubts": ["Some of these results are doubtful; see the notes after them."], "note": "Its flat form's atoms differ in height by 1.6 Å, so that form isn't a level layer.", "energies_eV": {"heaped less flat, for the whole cluster (positive if flat is lower)": {"r²SCAN+rVV10": -0.23, "PBEsol": -0.05, "rev-vdW-DF2": -0.24, "HSE06+D3(BJ)": -0.23}, "binding per atom, against lone adatoms": {"r²SCAN+rVV10": 0.71, "PBEsol": 0.55, "rev-vdW-DF2": 0.72, "HSE06+D3(BJ)": 0.73}, "binding of the last atom, against a lone adatom": {"r²SCAN+rVV10": 0.85, "PBEsol": 0.57, "rev-vdW-DF2": 0.97}, "energy per atom over the bulk metal": {"r²SCAN+rVV10": 1.29, "PBEsol": 1.13, "rev-vdW-DF2": 1.14}, "binding per atom, against free atoms": {"r²SCAN+rVV10": 2.85, "PBEsol": 2.94, "rev-vdW-DF2": 2.46, "HSE06+D3(BJ)": 2.38}, "binding against two clusters, of 4 and 2 atoms": {"r²SCAN+rVV10": 1.07, "PBEsol": 0.85, "rev-vdW-DF2": 1.0, "HSE06+D3(BJ)": 0.96}, "binding against two clusters, of 3 and 3 atoms": {"r²SCAN+rVV10": 1.26, "PBEsol": 0.83, "rev-vdW-DF2": 1.29}}, "agreement_on_the_sign": {"heaped less flat, for the whole cluster (positive if flat is lower)": "too close to tell, as a value is within 0.05 eV of zero", "binding per atom, against lone adatoms": "all 4 methods agree"}, "reacted_over_the_lowest_intact_in_r²SCAN+rVV10_eV": -2.33, "structures_in_r²SCAN+rVV10": {"surface_cell_ang": [[11.07, 0.0], [0.0, 11.07]], "flat": {"shape": "three-dimensional", "raised_atoms": 0, "distances_between_neighbours_ang": [2.28, 2.29, 2.37, 2.39, 2.44, 2.45, 2.49, 2.51, 2.53], "each_atom's_nearest_in_the_slab_ang": ["H 1.62, Ge 2.33", "H 1.84, Si 2.34, Si 2.43", "H 1.62, Ge 2.35", "H 1.79, Si 2.33, Ge 2.55", "Si 2.35, Ge 2.54, Ge 2.55", "Ge 2.42, Ge 2.52, Ge 2.52, Si 2.78"], "heights_over_the_clean_slab's_highest_atom_but_H_ang": [1.27, 0.82, 1.3, 0.89, -0.23, -0.26], "largest_move_of_a_slab_atom_but_H_ang": 0.37, "bader_charge_e": -0.04, "atoms'_Hirshfeld_moments_muB": [0.0, 0.0, 0.0, 0.0, 0.0, 0.0], "moment_of_the_cell_muB": 0.0, "highest_filled_and_lowest_empty_level_on_the_mesh_from_the_vacuum_eV": [-3.98, -3.58], "binding_within_the_cluster_lifted_off_and_frozen_eV": 10.9, "binding_of_that_frozen_cluster_to_the_slab_eV": 5.96, "distance_to_its_periodic_image_ang": 7.2, "atoms_from_its_middle_ang": ["Cu 1.95 0.35 0.64", "Cu 0.13 -1.23 0.19", "Cu -1.92 -0.34 0.67", "Cu -0.11 1.24 0.26", "Cu -1.97 -2.17 -0.86", "Cu 1.92 2.16 -0.89"], "nearest_slab_atoms_ang": ["H 3.21 -0.60 1.01", "H -3.26 0.50 1.01", "H -0.51 2.88 0.87", "H 0.42 -2.93 0.84", "Si -0.58 3.35 -0.62", "Ge 3.52 -0.83 -0.63", "Si 0.55 -3.38 -0.64", "Ge -3.55 0.74 -0.64", "Si -1.33 -4.25 -1.75", "Ge 1.27 4.29 -1.83", "Si 1.48 -1.48 -1.82", "Ge 2.66 2.70 -3.24", "Ge 4.12 1.29 -1.75", "Ge -2.69 -2.79 -3.22", "Ge -4.18 -1.33 -1.80", "Ge -1.50 1.46 -1.87"]}, "heaped": {"shape": "three-dimensional", "raised_atoms": 3, "distances_between_neighbours_ang": [2.32, 2.35, 2.35, 2.37, 2.38, 2.4, 2.41, 2.45, 2.48, 2.52, 2.63, 2.67], "each_atom's_nearest_in_the_slab_ang": ["H 1.69, Si 2.34, Si 2.45", "Ge 2.41, Si 2.49, Ge 2.64", "H 1.59, Ge 2.42", "Si 2.36, Si 2.41, Si 2.48", "H 3.24", "H 1.59, Si 2.32"], "heights_over_the_clean_slab's_highest_atom_but_H_ang": [1.22, 0.02, 1.58, -0.27, 2.67, 1.6], "largest_move_of_a_slab_atom_but_H_ang": 0.29, "bader_charge_e": -0.06, "atoms'_Hirshfeld_moments_muB": [0.0, 0.0, 0.0, 0.0, 0.0, 0.0], "moment_of_the_cell_muB": 0.0, "highest_filled_and_lowest_empty_level_on_the_mesh_from_the_vacuum_eV": [-4.12, -3.71], "binding_within_the_cluster_lifted_off_and_frozen_eV": 12.04, "binding_of_that_frozen_cluster_to_the_slab_eV": 5.06, "distance_to_its_periodic_image_ang": 7.2, "atoms_from_its_middle_ang": ["Cu 2.22 0.55 0.08", "Cu 0.19 0.67 -1.12", "Cu 0.24 -1.14 0.45", "Cu -1.40 -1.25 -1.41", "Cu 0.38 0.94 1.53", "Cu -1.63 0.24 0.47"], "nearest_slab_atoms_ang": ["H 1.22 -2.38 0.56", "H -2.64 1.47 0.49", "H 3.85 0.94 0.29", "Si -2.61 1.58 -1.15", "Si 4.17 0.52 -1.21", "Si -1.91 -1.69 -3.68", "Ge -0.71 2.54 -2.33", "Si -0.46 -3.25 -2.39", "Ge 1.46 -2.49 -1.14", "Si 2.18 -0.41 -2.17", "Si -3.43 -0.23 -2.41", "Ge 0.83 1.02 -3.65", "H 0.70 3.99 0.34"]}, "reacted": {"shape": "three-dimensional", "distances_between_neighbours_ang": [2.34, 2.35, 2.36, 2.39, 2.47, 2.51, 2.53, 2.59, 2.62], "each_atom's_nearest_in_the_slab_ang": ["Si 2.37, Ge 2.53, Si 2.58, Ge 2.71", "Si 2.29, Si 2.37, Si 2.45", "Si 2.38, Si 2.42, Ge 2.46", "Si 2.41, Si 2.41, Ge 2.51, Si 2.57, Si 2.60, Ge 2.73", "H 1.65, Ge 2.35, Ge 2.48, Ge 2.54", "H 1.73, Si 2.49, Ge 2.55"], "heights_over_the_clean_slab's_highest_atom_but_H_ang": [-1.51, -1.58, -0.32, -0.09, 0.43, 0.72], "slab_bonds_parted": {"Ge–Ge": 1, "Ge–Si": 2}, "largest_move_of_a_slab_atom_but_H_ang": 2.92, "bader_charge_e": 0.2, "atoms'_Hirshfeld_moments_muB": [0.0, 0.0, 0.0, 0.0, 0.0, 0.0], "moment_of_the_cell_muB": 0.0, "highest_filled_and_lowest_empty_level_on_the_mesh_from_the_vacuum_eV": [-4.96, -3.83], "distance_to_its_periodic_image_ang": 7.6, "atoms_from_its_middle_ang": ["Cu -0.26 -0.99 -1.12", "Cu 0.51 1.36 -1.19", "Cu 1.88 -0.05 0.07", "Cu -1.25 1.99 0.30", "Cu -1.52 -0.53 0.82", "Cu 0.65 -1.78 1.11"], "nearest_slab_atoms_ang": ["H -2.67 -0.35 1.98", "H 1.53 -3.16 1.64", "Si -1.25 2.35 -2.27", "Ge -2.63 -1.82 -0.81", "Si 1.71 -0.37 -2.27", "Si 0.95 2.92 0.64", "Si -3.63 2.24 0.52", "Si 3.08 -1.89 -0.94", "Ge 0.44 0.61 1.96", "Ge -2.11 1.17 2.52", "Si 2.00 -3.66 0.22", "Si -2.60 3.77 -0.96", "Si 0.21 -1.79 -3.52", "Ge -1.24 -3.27 -2.21", "Ge -0.81 4.70 0.40", "Ge 4.89 -1.03 0.44", "H 4.45 -0.74 1.88", "Ge 2.74 3.70 -0.85"]}}, "states_in_HSE06+D3(BJ)": {"flat": {"moment_of_the_cell_muB": 0.0, "highest_filled_and_lowest_empty_level_on_the_mesh_from_the_vacuum_eV": [-3.84, -3.37]}, "heaped": {"moment_of_the_cell_muB": 0.0, "highest_filled_and_lowest_empty_level_on_the_mesh_from_the_vacuum_eV": [-4.03, -3.49]}, "clean slab": {"band_edges_from_the_vacuum_on_a_2x2_mesh_through_Gamma_eV": [-5.22, -3.4]}, "D3's_part_of_heaped_less_flat_which_can_jump_with_coordination_eV": 0.23}, "lone_adatom": {"binding_against_the_free_atom_eV": {"r²SCAN+rVV10": 2.14, "PBEsol": 2.4, "rev-vdW-DF2": 1.74, "HSE06+D3(BJ)": 1.65}, "in_r²SCAN+rVV10": {"each_atom's_nearest_in_the_slab_ang": ["Si 2.40, Si 2.41, Si 2.42, Si 2.47, Ge 2.48, Si 2.68"], "heights_over_the_clean_slab's_highest_atom_but_H_ang": [-1.31], "largest_move_of_a_slab_atom_but_H_ang": 0.09, "bader_charge_e": -0.05, "atoms'_Hirshfeld_moments_muB": [0.2], "moment_of_the_cell_muB": 1.0, "highest_filled_and_lowest_empty_level_on_the_mesh_from_the_vacuum_eV": [-3.76, -3.56]}}, "free_atom's_unpaired_electrons": {"r²SCAN+rVV10": 1.0, "PBEsol": 1.0, "rev-vdW-DF2": 1.0, "HSE06+D3(BJ)": 1.0}, "bulk_metal_cohesive_energy_eV": {"r²SCAN+rVV10": 4.14, "PBEsol": 4.08, "rev-vdW-DF2": 3.6}, "clean_slab_in_r²SCAN+rVV10": {"band_edges_from_the_vacuum_on_a_2x2_mesh_through_Gamma_eV": [-5.02, -3.58]}, "other_runs": "Those of the lone adatom, the clean slab and the other references are in this pair's record of two atoms, and each smaller cluster's in its own.", "notes_on_the_results": {"doubts": ["The lone adatom lies 1.3 Å below the slab's highest atom but H, and so in the surface or a hollow of it.", "In r²SCAN+rVV10 the lone adatom has sunk into the surface, while 4 of the 6 atoms of the cluster that the energies use lie over 1.5 Å higher. So its bindings against lone adatoms include the cost of bringing those up, and don't say how atoms bind when they meet on top of the surface.", "With 6 Cu a learned potential gave a lower structure that came too near its periodic image, such as an endless chain, so a larger cell may hold a lower and longer shape.", "With 2, 3, 4, 5 and 6 Cu a reacted structure lies lower in r²SCAN+rVV10, so the intact ones that the energies use are only metastable."]}, "run_times": ["relaxations with a learned potential, and not DFT, 5 runs (86 atoms): 1 to 30 s each on one shared H100.", "search for a cluster's structures on the learned potential PET-MAD-S v1.6.0 (86 atoms): 1,090 s on 8 vCPUs (AMD EPYC).", "search for a cluster's structures on the learned potential PET-OMat-S v1.0.0 (86 atoms): 661 s on 8 vCPUs (AMD EPYC).", "r²SCAN+rVV10 points of a first look at a cluster, in the DFT code, 14 runs (86 atoms): 98 to 343 s each on 8 vCPUs (AMD EPYC, AMD EPYC 9755, Intel Xeon).", "r²SCAN+rVV10 points of a first look at a cluster (first steps chosen on PET-MAD-S v1.6.0, corrected to them), in the DFT code, 9 runs (86 atoms): 120 to 544 s each on 8 vCPUs (AMD EPYC, AMD EPYC 9755, Intel Xeon).", "r²SCAN+rVV10 points of a first look at a cluster (first steps chosen on PET-OMat-S v1.0.0, corrected to them), in the DFT code, 11 runs (86 atoms): 92 to 398 s each on 8 vCPUs (AMD EPYC, AMD EPYC 9755, Intel Xeon).", "r²SCAN+rVV10 points that relax a cluster, in the DFT code, 7 runs (86 atoms): 52 to 176 s each on 8 vCPUs (AMD EPYC, AMD EPYC 9755, Intel Xeon).", "r²SCAN+rVV10 points that relax a cluster (first steps chosen on PET-OMat-S v1.0.0, corrected to them), in the DFT code, 2 runs (86 atoms): 30 to 328 s each on 8 vCPUs (AMD EPYC 9755, Intel Xeon).", "r²SCAN+rVV10 points that relax a cluster, with the search for lower states, in the DFT code, 4 runs (86 atoms): 301 to 787 s each on 16 vCPUs (AMD EPYC, AMD EPYC 9755, Intel Xeon 6975P-C).", "r²SCAN+rVV10 points that relax a cluster, with the search for lower states (first steps chosen on PET-OMat-S v1.0.0, corrected to them), in the DFT code (86 atoms): 520 s on 16 vCPUs (Intel Xeon 6975P-C).", "search for a cluster's structures at the lone adatom's depth, on the learned potential PET-MAD-S v1.6.0, 2 runs (86 atoms): 128 to 261 s each on 16 vCPUs (AMD EPYC, Intel Xeon).", "search for a cluster's structures at the lone adatom's depth, on the learned potential PET-OMat-S v1.0.0, 2 runs (86 atoms): 178 to 192 s each on 16 vCPUs (AMD EPYC).", "r²SCAN+rVV10 points that relax a cluster (first steps chosen on PET-MAD-S v1.6.0, corrected to them), in the DFT code (86 atoms): 39 s on 8 vCPUs (AMD EPYC).", "r²SCAN+rVV10 points that relax a cluster, with the search for lower states (first steps chosen on PET-MAD-S v1.6.0, corrected to them), in the DFT code (86 atoms): 206 s on 16 vCPUs (AMD EPYC).", "r²SCAN+rVV10 points of a first look at a cluster (first steps chosen on PET-MAD-S v1.6.0, corrected to them), in the DFT code, 2 runs (86 atoms): 21 to 32 s each on one H100.", "r²SCAN+rVV10 points of a first look at a cluster (first steps chosen on PET-OMat-S v1.0.0, corrected to them), in the DFT code (86 atoms): 17 s on one H100.", "r²SCAN+rVV10 points that relax a cluster (first steps chosen on PET-MAD-S v1.6.0, corrected to them), in the DFT code (86 atoms): 25 s on one H100.", "PBEsol points that relax a cluster, with the search for lower states, in the DFT code (86 atoms): 123 s on 16 vCPUs (AMD EPYC).", "rev-vdW-DF2 points that relax a cluster, with the search for lower states, in the DFT code (86 atoms): 183 s on 16 vCPUs (Intel Xeon).", "HSE06+D3(BJ) single point of a cluster on its slab, with the search for lower states, in the DFT code, 2 runs (86 atoms): 2,610 to 2,730 s each on 32 vCPUs (AMD EPYC 9755, Intel Xeon).", "r²SCAN+rVV10 single points of a cluster lifted off its slab, with the search for lower states, in the DFT code, 2 runs (6 atoms): 164 to 211 s each on 8 vCPUs (AMD EPYC 9755).", "PBEsol points that relax a cluster, with the search for lower states (first steps chosen on PET-OMat-S v1.0.0, corrected to them), in the DFT code (86 atoms): 212 s on 16 vCPUs (Intel Xeon).", "rev-vdW-DF2 points that relax a cluster, with the search for lower states (first steps chosen on PET-OMat-S v1.0.0, corrected to them), in the DFT code (86 atoms): 156 s on 16 vCPUs (AMD EPYC)."]}